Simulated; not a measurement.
{"property": "how strain changes a point defect's energies", "host": "zinc-blende GaAs", "formula": "GaAs", "defect": "As on a site of Ga paired with C on a site of As", "symbol": "As_Ga–C_As", "method": "Plane-wave PAW DFT, in a supercell of 256 sites with one k-point away from Γ, Gaussian smearing of 0.01 eV and no symmetry, at 0 K and without vibrations, dispersion or spin–orbit coupling. Each charge starts from its own lowest site, structure and spin, which a search of many sites, rebonded shapes and random moves had found in r²SCAN and HSE06, without strain and with an older build. HSE06 relaxed the atoms to 0.005 eV/Å without strain, and to 0.01 at each strain of the series. DD-r²SCAN and r²SCAN each moved the atoms again, without strain. Each method has its own lattice and elastic constants, and its cutoff's middle is 390 eV in HSE06, 450 eV in DD-r²SCAN and 450 eV in r²SCAN. DD-r²SCAN is a dielectric-dependent global hybrid on r²SCAN, whose 8.6% of exact exchange is the inverse of r²SCAN's optical permittivity. G₀W₀ gives only the slope of the host's gap, on r²SCAN's orbitals and lattice and among 6×6×6 k-points, and warned that its gap or screening isn't converged. Each relaxed cell was searched for lower electronic states, with an open shell's net spin held. A strained one starts from the unstrained structure and magnetic order, so another form may come lower under strain. Dipoles come from the stress less the perfect supercell's, averaged over the defect's own symmetry. Charged formation energies have Kumagai and Oba's correction, with r²SCAN's static permittivity and its slope in the strain. Their dipoles take the band edge's own slope, in place of the program's estimated offset.", "known_error": "Against measurements, and as a share of their mean size, HSE06 missed the volumes of 12 dopants in Si, Ge, GaAs and diamond by 20% on average, the pressure shifts of 16 levels in Si, Ge, GaAs and InP by 19%, and the traceless dipoles of 6 defects in Si and diamond by 26%, with every clear sign right. Most of those levels' shifts are largely the band's own. No other host was checked, and so no oxide or nitride.", "definitions": "Strain and stress are positive in tension. The conventional cell's a lies along x and its b in the plane of x and y, and tensors are listed as xx, yy, zz, yz, xz and xy. The elastic dipole is minus the formation energy's slope in the strain, with the atoms' chemical potentials fixed. The relaxation volume is that energy's slope in the pressure, where 1 Å³ is 6.24 meV/GPa. It's the crystal's change of volume at a fixed number of sites. An atom's listed neighbours are only its nearest, and may leave out bonds that are over about a tenth longer. A charged defect's values depend on where its electrons go, and have the Fermi level tied to the valence band's top unless they name the conduction band. Where a strain splits either edge, dipoles and slopes take its mean, while the series takes the highest valence state and the lowest conduction one. Under biaxial strain the crystal is a film on the named plane with a free face, and under uniaxial stress a bar along the named direction with free sides, both by linear elasticity. Slopes are for the printed orientation under each equivalent plane or direction. The series takes at each sign the one that lowers the energy most, as if the defect could turn. Each charge is oriented and turned by itself, so the difference of two charges' printed slopes needn't be a level's.", "notes": [], "host_crystal": {"space_group": "F-43m", "a_b_c_Å": {"HSE06": [5.684, 5.684, 5.684], "DD-r²SCAN": [5.658, 5.658, 5.658], "r²SCAN": [5.668, 5.668, 5.668]}, "volume_per_atom_Å3": {"HSE06": 22.95, "DD-r²SCAN": 22.64, "r²SCAN": 22.76}, "bulk_modulus_GPa": {"HSE06": 72, "DD-r²SCAN": 75, "r²SCAN": 72}, "elastic_constants_in_HSE06_GPa": {"C11": 117, "C12": 50, "C44": 60}, "band_gap_eV": {"HSE06": 1.28, "DD-r²SCAN": 1.4, "r²SCAN": 0.96}, "gap_under_pressure_meV_per_GPa": {"HSE06": 117.0, "DD-r²SCAN": 113.9, "r²SCAN": 110.7, "G₀W₀": 123.9}, "dipole_to_add_per_unit_charge_for_the_conduction_band_in_HSE06_eV": [8.4, 8.4, 8.4, 0.0, 0.0, 0.0]}, "states": [{"charge": 1, "net_spin_μB": 0, "structure_in_HSE06": {"point_group_within_0.04_Å": "3m", "in_words": "One C has 1 As at 2.01 Å and 3 Ga at 2.12 Å, and lies on a site of As, which in the perfect crystal has 4 neighbours at a mean 2.46 Å. One As has 1 C at 2.01 Å and 3 As at 2.52 Å, and lies 0.35 Å from a site of Ga, which in the perfect crystal has 4 neighbours at a mean 2.46 Å. The host's other largest moves are Ga by 0.38 Å, Ga by 0.38 Å and Ga by 0.38 Å.", "nearest_atoms_Å": ["C -0.58 -0.58 -0.58", "As 0.58 0.58 0.58", "Ga 0.60 -1.82 -1.82", "Ga -1.82 0.60 -1.82", "Ga -1.82 -1.82 0.60", "As 2.13 2.13 -0.65", "As 2.13 -0.65 2.13", "As -0.65 2.13 2.13"]}, "Bader_charges_and_volumes_in_HSE06": "C -1.30 e and 16.7 Å³; As +0.36 e and 21.1 Å³; the perfect host's As -0.82 e and 29.4 Å³; the perfect host's Ga +0.82 e and 16.5 Å³", "elastic_dipole_eV": {"HSE06": [-11.3, -11.3, -11.3, -0.3, -0.3, -0.3], "DD-r²SCAN": [-11.0, -11.0, -11.0, -0.2, -0.2, -0.2], "r²SCAN": [-10.5, -10.5, -10.5, -0.2, -0.2, -0.2]}, "relaxation_volume_Å3": {"HSE06": -25.1, "DD-r²SCAN": -23.6, "r²SCAN": -23.2}, "relaxation_volume_with_the_Fermi_level_at_the_conduction_band_Å3": {"HSE06": -6.4, "DD-r²SCAN": -5.3, "r²SCAN": -5.5}, "slopes_of_the_formation_energy": {"meV_per_%_of_biaxial_strain": {"(0 0 1), (0 1 0), (1 0 0)": {"HSE06": 130, "DD-r²SCAN": 126, "r²SCAN": 120}}, "meV_per_%_of_strain_under_uniaxial_stress": {"[1 1 0], [0 1 1], [1 0 1]": {"HSE06": 66, "DD-r²SCAN": 65, "r²SCAN": 61}, "[1 -1 0], [1 0 -1], [0 1 -1]": {"HSE06": 61, "DD-r²SCAN": 60, "r²SCAN": 57}}}}, {"charge": 0, "net_spin_μB": 1, "structure_in_HSE06": {"point_group_within_0.04_Å": "3m", "in_words": "One C has 1 As at 2.05 Å and 3 Ga at 2.08 Å, and lies on a site of As, which in the perfect crystal has 4 neighbours at a mean 2.46 Å. One As has 1 C at 2.05 Å and 3 As at 2.61 to 2.62 Å, and lies 0.42 Å from a site of Ga, which in the perfect crystal has 4 neighbours at a mean 2.46 Å. The host's other largest moves are Ga by 0.37 Å, Ga by 0.37 Å and Ga by 0.37 Å. The largest moments, in μB, are 0.14 on As, 0.14 on As, 0.14 on As and 0.11 on C.", "nearest_atoms_Å": ["C 0.59 0.59 -0.59", "As -0.59 -0.59 0.59", "Ga 1.79 1.79 0.62", "Ga 1.79 -0.62 -1.79", "Ga -0.62 1.79 -1.79", "As -2.23 -2.23 -0.62", "As 0.63 -2.23 2.23", "As -2.23 0.63 2.23"]}, "Bader_charges_and_volumes_in_HSE06": "C -1.35 e and 16.7 Å³; As +0.43 e and 21.7 Å³", "elastic_dipole_eV": {"HSE06": [-9.7, -9.7, -9.7, 0.0, 0.0, 0.0], "DD-r²SCAN": [-9.4, -9.4, -9.4, -0.1, -0.1, 0.1], "r²SCAN": [-9.0, -9.0, -9.0, -0.1, -0.1, 0.1]}, "relaxation_volume_Å3": {"HSE06": -21.6, "DD-r²SCAN": -20.1, "r²SCAN": -20.0}, "slopes_of_the_formation_energy": {"meV_per_%_of_biaxial_strain": {"(0 0 1), (0 1 0), (1 0 0)": {"HSE06": 112, "DD-r²SCAN": 107, "r²SCAN": 104}}, "meV_per_%_of_strain_under_uniaxial_stress": {"[1 1 0], [1 -1 0], [1 0 -1], [0 1 1], [0 1 -1], [1 0 1]": {"HSE06": 55, "DD-r²SCAN": 53, "r²SCAN": 51}}}}, {"charge": -1, "net_spin_μB": 0, "structure_in_HSE06": {"point_group_within_0.04_Å": "3m", "in_words": "One C has 3 Ga at 2.05 Å and 1 As at 2.06 Å, and lies on a site of As, which in the perfect crystal has 4 neighbours at a mean 2.46 Å. One As has 1 C at 2.06 Å, and lies 0.53 Å from a site of Ga, which in the perfect crystal has 4 neighbours at a mean 2.46 Å. The host's other largest moves are Ga by 0.37 Å, Ga by 0.37 Å and Ga by 0.37 Å.", "nearest_atoms_Å": ["C 0.59 0.59 -0.59", "As -0.59 -0.59 0.59", "Ga 1.75 -0.64 -1.75", "Ga -0.64 1.75 -1.75", "Ga 1.75 1.75 0.64"]}, "Bader_charges_and_volumes_in_HSE06": "C -1.43 e and 16.7 Å³; As +0.51 e and 21.9 Å³", "elastic_dipole_eV": {"HSE06": [-7.7, -7.7, -7.7, -0.6, -0.6, 0.6], "DD-r²SCAN": [-7.4, -7.4, -7.4, -0.8, -0.8, 0.8], "r²SCAN": [-7.2, -7.2, -7.2, -0.8, -0.8, 0.8]}, "relaxation_volume_Å3": {"HSE06": -17.2, "DD-r²SCAN": -15.9, "r²SCAN": -16.0}, "relaxation_volume_with_the_Fermi_level_at_the_conduction_band_Å3": {"HSE06": -35.9, "DD-r²SCAN": -34.1, "r²SCAN": -33.7}, "slopes_of_the_formation_energy": {"meV_per_%_of_biaxial_strain": {"(0 0 1), (0 1 0), (1 0 0)": {"HSE06": 89, "DD-r²SCAN": 85, "r²SCAN": 83}}, "meV_per_%_of_strain_under_uniaxial_stress": {"[1 1 0], [1 0 -1], [0 1 -1]": {"HSE06": 37, "DD-r²SCAN": 34, "r²SCAN": 33}, "[1 -1 0], [0 1 1], [1 0 1]": {"HSE06": 50, "DD-r²SCAN": 50, "r²SCAN": 49}}}}], "levels": [{"transition": "(+1/0)", "above_the_valence_band_eV": {"HSE06": 0.71, "DD-r²SCAN": 0.65, "r²SCAN": 0.42}, "growth_of_its_distance_from_the_valence_band_meV_per_GPa": {"HSE06": 22, "DD-r²SCAN": 22, "r²SCAN": 20}, "growth_of_its_distance_from_the_conduction_band_meV_per_GPa": {"HSE06": 95, "DD-r²SCAN": 92, "r²SCAN": 91}}, {"transition": "(0/-1)", "above_the_valence_band_eV": {"HSE06": 1.01, "DD-r²SCAN": 1.0, "r²SCAN": 0.75}, "growth_of_its_distance_from_the_valence_band_meV_per_GPa": {"HSE06": 27, "DD-r²SCAN": 26, "r²SCAN": 25}, "growth_of_its_distance_from_the_conduction_band_meV_per_GPa": {"HSE06": 90, "DD-r²SCAN": 88, "r²SCAN": 86}}], "agreement_of_the_methods": "Each of the defect's volumes and slopes has 3 methods. Of the 17 that aren't close to zero, they agree on every sign, and their range is a median 7% of the largest size. They agree on the order of the charges' volumes.", "series_in_HSE06": {"hydrostatic_pressure": {"volume_change_%": [-1.5, 0.0, 1.5], "pressure_GPa": [1.12, 0.0, -1.04], "band_gap_eV": [1.413, 1.285, 1.158], "charge_+1": {"change_in_formation_energy_meV": [-174, 0, 166], "the_same_at_the_conduction_band_meV": [-46, 0, 40], "mean_distance_from_C_to_its_1_nearest_As_Å": [1.998, 2.006, 2.015], "mean_distance_from_As_to_its_1_nearest_C_Å": [1.998, 2.006, 2.015]}, "charge_0": {"change_in_formation_energy_meV": [-149, 0, 142], "mean_distance_from_C_to_its_1_nearest_As_Å": [2.04, 2.049, 2.058], "mean_distance_from_As_to_its_1_nearest_C_Å": [2.04, 2.049, 2.058]}, "charge_-1": {"change_in_formation_energy_meV": [-119, 0, 112], "mean_distance_from_C_to_its_3_nearest_Ga_Å": [2.042, 2.052, 2.062], "mean_distance_from_As_to_its_1_nearest_C_Å": [2.051, 2.058, 2.065]}, "(+1/0)_above_the_valence_band_eV": [0.737, 0.712, 0.688], "(0/-1)_above_the_valence_band_eV": [1.039, 1.008, 0.978]}, "biaxial_strain_on_(0 0 1)_unless_another_is_named": {"strain_%": [-2.0, -1.0, 0.0, 1.0, 2.0], "stress_GPa": [-2.67, -1.29, 0.0, 1.2, 2.32], "volume_change_per_unit_strain": 1.15, "band_gap_eV": [1.392, 1.342, 1.285, 1.114, 0.947], "rise_of_the_valence_top_beyond_its_mean_slope_meV": [82, 39, 0, 72, 141], "what_spin–orbit_coupling_would_add_to_that_rise_meV": [1, 1, 0, -29, -48], "charge_+1": {"change_in_formation_energy_meV": [-192, -95, 0, 199, 387], "the_same_at_the_conduction_band_meV": [-84, -37, 0, 28, 49], "mean_distance_from_C_to_its_1_nearest_As_Å": [1.992, 1.999, 2.006, 2.013, 2.021], "mean_distance_from_As_to_its_1_nearest_C_Å": [1.992, 1.999, 2.006, 2.013, 2.021]}, "charge_0": {"change_in_formation_energy_meV": [-245, -117, 0, 106, 201], "mean_distance_from_C_to_its_1_nearest_As_Å": [2.032, 2.041, 2.049, 2.055, 2.058], "mean_distance_from_As_to_its_1_nearest_C_Å": [2.032, 2.041, 2.049, 2.055, 2.058]}, "charge_-1": {"change_in_formation_energy_meV": [-304, -138, 0, 5, -12], "mean_distance_from_C_to_its_3_nearest_Ga_Å": [2.037, 2.044, 2.052, 2.062, 2.072], "mean_distance_from_As_to_its_1_nearest_C_Å": [2.032, 2.048, 2.058, 2.055, 2.037]}, "(+1/0)_above_the_valence_band_eV": [0.659, 0.69, 0.712, 0.62, 0.527], "(0/-1)_above_the_valence_band_eV": [0.949, 0.987, 1.008, 0.907, 0.795]}, "uniaxial_stress_along_[1 1 0]_unless_another_is_named": {"strain_%": [-1.0, 0.0, 1.0], "stress_GPa": [-1.25, 0.0, 1.19], "volume_change_per_unit_strain": 0.56, "band_gap_eV": [1.27, 1.285, 1.2], "rise_of_the_valence_top_beyond_its_mean_slope_meV": [59, 0, 34], "what_spin–orbit_coupling_would_add_to_that_rise_meV": [-24, 0, -7], "charge_+1": {"direction": ["[1 1 0]", null, "[1 -1 0]"], "change_in_formation_energy_meV": [-9, 0, 94], "the_same_at_the_conduction_band_meV": [-24, 0, 9], "mean_distance_from_C_to_its_1_nearest_As_Å": [1.999, 2.006, 2.006], "mean_distance_from_As_to_its_1_nearest_C_Å": [1.999, 2.006, 2.006]}, "charge_0": {"direction": ["[1 1 0]", null, "[1 -1 0]"], "change_in_formation_energy_meV": [-63, 0, 49], "mean_distance_from_C_to_its_1_nearest_As_Å": [2.038, 2.049, 2.045], "mean_distance_from_As_to_its_1_nearest_C_Å": [2.038, 2.049, 2.045]}, "charge_-1": {"direction": ["[1 -1 0]", null, "[1 1 0]"], "change_in_formation_energy_meV": [-119, 0, -26], "mean_distance_from_C_to_its_3_nearest_Ga_Å": [2.046, 2.052, 2.057], "mean_distance_from_As_to_its_1_nearest_C_Å": [2.058, 2.058, 2.044]}, "(+1/0)_above_the_valence_band_eV": [0.658, 0.712, 0.667], "(0/-1)_above_the_valence_band_eV": [0.952, 1.008, 0.934]}}, "run_times": ["HSE06 relaxation and search for lower states of the perfect supercell, in the DFT code (256 atoms): 90 s on one H200.", "HSE06 relaxation and search for lower states, in the DFT code, 3 runs (256 atoms): 104 to 165 s each on one H100.", "HSE06 relaxations and searches for lower states under strain of the perfect supercell, in the DFT code, 4 runs (256 atoms): 169 to 311 s each on one H200.", "HSE06 relaxations and searches for lower states under strain, in the DFT code, 3 runs (256 atoms): 752 to 839 s each on one H100.", "DD-r²SCAN relaxation and search for lower states of the perfect supercell, in the DFT code (256 atoms): 122 s on one H200.", "DD-r²SCAN relaxation and search for lower states, in the DFT code, 3 runs (256 atoms): 133 to 166 s each on one H100.", "r²SCAN relaxation and search for lower states of the perfect supercell, in the DFT code (256 atoms): 281 s on 32 vCPUs (AMD EPYC).", "r²SCAN relaxation and search for lower states, in the DFT code, 3 runs (256 atoms): 589 to 1,605 s each on 32 vCPUs (AMD EPYC 9755)."]}